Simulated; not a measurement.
{"formula": "CdGaSbSe", "space_group": "R3m", "property": "effective masses", "method": {"name": "r²SCAN+rVV10 without spin–orbit coupling or phonons, as the bare bands' conductivity masses, averaged over each edge's carriers at 300 K", "program": "The DFT code and BoltzTraP2 26.3.1", "known_error": "In our tests against HSE06 with spin–orbit coupling, r²SCAN's mean masses were 8% off for the electrons of 12 semiconductors and 13% off for the holes of nine, which were mostly too light."}, "notes": ["A carrier's mass is the harmonic mean over directions.", "The distance to the next band is the least at one k-point, among the states within 0.1 eV of the edge.", "Spin–orbit coupling on its heavy atoms can change the masses markedly.", "Spin–orbit coupling splits a degenerate valence top, and can make the holes' density-of-states mass lighter.", "The remaining notes are on the crystal's structure and ground state.", "Without spin–orbit coupling, a narrow gap in r²SCAN+rVV10 of a compound of Sb, Te, Hg or Tl can be too wide as well as too narrow.", "With spin–orbit coupling a gap in r²SCAN+rVV10 is usually too narrow, so it needn't be nearer the real one than the gap without."], "structure": {"cell": {"a": 4.305, "c": 21.24}, "sites": [["Cd", "3a", 0, 0, 0], ["Ga", "3a", 0, 0, 0.4956], ["Sb", "3a", 0, 0, 0.8692], ["Se", "3a", 0, 0, 0.3799]], "relaxed_in": "r²SCAN+rVV10", "starting_structure": "a guess, made by putting other elements into a structure that a learned potential had relaxed, and scaling its cell"}, "values": {"electron_mass_mₑ": 0.071, "electron_masses_by_direction_mₑ": {"in the ab plane": 0.07, "along c": 0.073}, "electron_density_of_states_mass_mₑ": 0.064, "effective_density_of_conduction_states_at_300_K_per_cm3": 4e+17, "conduction_bottom_at": "Γ", "distance_to_the_next_conduction_band_eV": 0.64, "hole_mass_mₑ": 0.34, "hole_masses_by_direction_mₑ": {"in the ab plane": 0.24, "along c": 1.7}, "hole_density_of_states_mass_mₑ": 0.83, "effective_density_of_valence_states_at_300_K_per_cm3": 1.9e+19, "valence_top_at": "Γ", "distance_to_the_next_valence_band_eV": 0.0}, "ground_state": {"method": "r²SCAN+rVV10", "program": "dft", "energy_above_hull_meV_per_atom": 13, "magnetic_order": "none"}, "notes_on_the_results": {"notes": ["Two bands meet at the valence top."]}, "run_times": {"this_property": ["r²SCAN+rVV10 single point with band energies, 6 runs (4 atoms, 196 k-points): from 8 s (bands at 108 k-points) to 37 s (bands at 320 k-points) on 4 vCPUs, summing to 2.4 min.", "BoltzTraP2, band interpolation and Boltzmann transport (4 atoms, 3 bands, 544 irreducible k-points): 22 s on 4 vCPUs (Intel Xeon).", "Together these used 11 vCPU-minutes."]}}